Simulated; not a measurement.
{"formula": "Au5Si2Te7", "space_group": "C2", "property": "orbital make-up of the electronic states", "method": {"name": "r²SCAN+rVV10, with Löwdin's projections of the states", "program": "our DFT code", "known_error": "In our tests on 61 crystals, our DFT code and VASP agreed within 0.05 eV on a centre and 1 point on a share nine times in ten, but another choice of orbitals often changes a share by 10 to 60% of itself, and typically moves a centre by 0.1 eV, or by 0.3 for an early metal's d and 0.7 for a metal's p."}, "notes": ["Our DFT code projects the states on free atoms' orbitals, made orthogonal by Löwdin's method, and our own script averages over energy, so counts and shares are approximate.", "A shell's centre is the mean energy of the middle 80% of its filled states, over all its element's atoms, and its marks are the means around their 10% and 90% points. Its count includes its share of the bonds, so a formally empty shell has one too.", "Energies are from the Fermi level, and states are counted down to −12 eV, or −17 for Si 3p, Te 5s and Te 5p. A shell may have gaps between its marks, so its centre is a mean and needn't be a level. Weight in a distant band can pull a mark far out, and the centre too.", "Densities of states are of both spins, and are converged to about 5%, except beside narrow peaks and in dips. Those at the Fermi level are averaged over about 0.1 eV, so beside a steep edge they take in its tail.", "The rest of the states lies in shells that aren't named, such as most elements' outer s, or in no orbital, as between the atoms. Most metals' empty p shells aren't projected on, so their neighbours' counts and shares take in part of that weight.", "These states are calculated without spin–orbit coupling, which would split Au 5d and Te 5p."], "caution": "The crystal's structure or ground state is in some doubt; see the notes after the results.", "structure": {"cell": {"a": 13.594, "b": 6.287, "c": 9.602, "beta": 98.26}, "sites": [["Au", "2a", 0, 0, 0], ["Au", "4c", 0.1406, 0.0393, 0.4366], ["Au", "4c", 0.202, 0.5342, 0.1381], ["Si", "4c", 0.0729, 0.512, 0.7141], ["Te", "2b", 0, 0.7547, 0.5], ["Te", "4c", 0.0631, 0.276, 0.2142], ["Te", "4c", 0.1444, 0.7684, 0.9086], ["Te", "4c", 0.216, 0.2912, 0.6497]], "relaxed_in": "r²SCAN+rVV10", "starting_structure": "a guess, made by putting other elements into a known structure and scaling its cell"}, "values": {"filled_shells": {"Au 5d": {"electrons_per_atom": 9.7, "centre_eV": -4.13, "lower_mark_eV": -5.3, "upper_mark_eV": -2.0}, "Si 3p": {"electrons_per_atom": 2.5, "centre_eV": null, "lower_mark_eV": null, "upper_mark_eV": -1.8}, "Te 5s": {"electrons_per_atom": 1.8, "centre_eV": -11.88, "lower_mark_eV": -13.1, "upper_mark_eV": -5.6}, "Te 5p": {"electrons_per_atom": 4.3, "centre_eV": -3.54, "lower_mark_eV": -6.2, "upper_mark_eV": -0.7}}, "states_at_the_fermi_level_per_eV_per_atom": 0.32, "mean_states_per_eV_per_atom_in_ranges_from_the_fermi_level": {"−1.5 to 0 eV": 0.55, "−0.3 to 0 eV": 0.42, "0 to 0.3 eV": 0.22, "0 to 1.5 eV": 0.16}, "shares_at_the_fermi_level_percent": {"Te 5p": 67, "Au 5d": 23, "Si 3p": 2, "Te 5s": 1, "the rest": 7}, "states_at_the_fermi_level_per_eV_per_atom_of_its_element": {"Au 5d": 0.2, "Si 3p": 0.056, "Te 5s": 0.006, "Te 5p": 0.43}}, "ground_state": {"method": "r²SCAN+rVV10", "program": "our DFT code", "energy_above_hull_meV_per_atom": 95, "magnetic_order": "none"}, "notes_on_the_results": {"notes": ["Part of Si 3p lies far down, among the s bands, which pull its lower mark down to −12.1 eV, and can pull its centre too, which comes out at −5.17 eV, so neither is given as a value.", "Within 1.5 eV of the Fermi level the density of states, per eV and atom and averaged over about 0.1 eV, is highest (0.73) at −1.40 eV. Unaveraged, it is under 0.002, as in a gap or a very light band, from about +0.43 to +0.68 eV.", "The remaining notes are on the crystal's structure and ground state.", "The crystal's relaxation moved far from the starting structure."]}, "run_times": {"this_property": ["Our DFT code, r²SCAN+rVV10 single point with density of states (14 atoms, 144 k-points, 1,008-point k-mesh for the density of states): 2.9 min on 16 vCPUs (AMD EPYC)."]}}